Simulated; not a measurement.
{"formula": "Bi2CmO4At", "space_group": "P4/mmm", "property": "effective masses", "method": {"name": "r²SCAN without spin–orbit coupling or phonons, as the bare bands' conductivity masses, averaged over each edge's carriers at 300 K", "program": "The DFT code and BoltzTraP2 26.3.1", "known_error": "We have no test on magnets or on f bands, whose masses depend strongly on the functional."}, "notes": ["A carrier's mass is the harmonic mean over directions.", "The distance to the next band is the least at one k-point, among the states within 0.1 eV of the edge.", "The moments are held in their order, which a real crystal may have lost at 300 K. Another order, even of nearly the same energy, can halve or double a heavy mass.", "Values are capped at 50 mₑ. A heavier mass is only rough, and the interpolation's noise can make it far too light.", "In reality an actinide's 5f bands are much changed by spin–orbit coupling and by correlation, which are left out, so the figures for any edge that is made of them are only a rough guide.", "The remaining notes are on the crystal's structure and ground state.", "Nearly all the compounds of At and Cm from which the hull is built are copies of like elements' compounds, so a missing competing phase is likelier than usual.", "Spin–orbit coupling, left out unless a result names it, is strong in At. In our r²SCAN tests it raised four astatides' formation energies by 0.2 eV per At atom, lowered KAtF₄'s by as much, and narrowed the astatides' gaps by up to 0.9 eV.", "The ground state's two gaps alone don't show whether spin–orbit coupling has inverted the bands.", "With spin–orbit coupling a gap in r²SCAN is usually too narrow, unless the bands are inverted, so it needn't be nearer the real one than the gap without.", "r²SCAN can choose the wrong magnetic order, or give one to a crystal that really has none."], "caution": "Some of these results are doubtful; see the notes after them.", "structure": {"cell": {"a": 3.979, "c": 9.904}, "sites": [["Bi", "2g", 0, 0, 0.2533], ["Cm", "1c", 0.5, 0.5, 0], ["O", "4i", 0, 0.5, 0.146], ["At", "1d", 0.5, 0.5, 0.5]], "relaxed_in": "r²SCAN", "starting_structure": "a guess, made by putting other elements into another crystal's structure, with its cell estimated from like compounds, by learned potentials and a fit to DFT's volumes"}, "values": {"electron_mass_mₑ": 0.18, "electron_masses_by_direction_mₑ": {"in the ab plane": 0.14, "along c": 0.54}, "electron_density_of_states_mass_mₑ": 0.21, "effective_density_of_conduction_states_at_300_K_per_cm3": 2.4e+18, "distance_to_the_next_conduction_band_of_its_spin_eV": 1.78, "hole_mass_mₑ": 1.5, "hole_masses_by_direction_mₑ": {"in the ab plane": 1.0, "along c": "over 50"}, "hole_density_of_states_mass_mₑ": 3.6, "effective_density_of_valence_states_at_300_K_per_cm3": 1.7e+20, "distance_to_the_next_valence_band_of_its_spin_eV": 0.0}, "ground_state": {"method": "r²SCAN", "program": "dft", "energy_above_hull_meV_per_atom": 0, "magnetic_order": "antiferromagnetic"}, "notes_on_the_results": {"notes": ["Spin–orbit coupling, which is left out, takes much of r²SCAN's gap, so the real masses may be far from these, and even several times lighter.", "Holes: 1.02 mₑ in the ab plane and over 630 along c, with a harmonic mean of 1.53. Their density-of-states mass, with all bands and valleys, is 3.55 mₑ. At the edge's own wavevector, the next band of its spin lies 0.57 eV lower. Among the states within 0.1 eV of the edge, that vertical distance falls to zero.", "HSE06 puts a band edge in another valley, so the masses may differ from these.", "The magnetic cell is twice as large as the crystal's primitive cell. That folds the bands, so the next band can be the same one, brought from another wavevector.", "The remaining notes are on the crystal's structure and ground state.", "At its size, the gap in r²SCAN is typically 20 to 40% too narrow, by our tests, and can be under half the real one."]}, "run_times": {"this_property": ["r²SCAN single point with band energies, 6 runs (16 atoms, 128 k-points, spin-polarised): from 17 s (bands at 30 k-points) to 2.2 min (bands at 250 k-points) on 16 vCPUs, summing to 8.8 min.", "r²SCAN single point with band energies (16 atoms, 128 k-points, bands at 1 k-point, spin-polarised): 97 s on 4 vCPUs (Intel Xeon).", "BoltzTraP2, band interpolation and Boltzmann transport (16 atoms, 6 bands, 639 irreducible k-points): 13 s on 4 vCPUs (AMD EPYC).", "Together these used 2.5 vCPU-hours."]}}